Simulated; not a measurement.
{"material": "Fm-3m PbSe(110) on I4₁/amd ZrSiO₄(100)", "family": "junctions of semiconductors and insulators", "design": {"substrate": "ZrSiO4", "film": "PbSe", "fit": 1}, "method": "One abrupt interface between two stoichiometric slabs in vacuum, at 0 K, with the film strained to the substrate. Indices are on the axes of each space group's standard setting. Each crystal was relaxed beforehand in r²SCAN+rVV10 in VASP. The learned potential PET-MAD ranked its faces and endings, and with D3 chose the arrangement, and but for magnetic metals and some other magnets set the film's thinning and inner displacements and each slab's far face, which DFT holds as they are. r²SCAN+rVV10 in our DFT code (PAW, 480 eV, dipole correction) relaxed up to 6 Å on each side of the interface, and the same atoms of each slab alone, for up to three pairs of endings. The values are those of the pair with the highest work of separation less the cost of its two cuts, which is the potential's less what the bare slabs gain in DFT. Band edges are those of the unstrained bulk crystals in HSE06, plus any spin–orbit shift, lined up by the atoms' potentials in each slab's middle, and followed to the interface along any field there. The spin–orbit shifts of PbSe are HSE06's own, on that build. They're how far the whole zone's edges move, against the mean potential, when the coupling is turned on. The spin–orbit shifts of ZrSiO₄ are from r²SCAN in VASP.", "check_against_measurements": {"summary": "The valence offsets were compared with published measurements on 103 pairs, whatever face was measured, and the conduction offsets on 40, many of them derived from measured gaps. They were 0.91 and 0.93 eV off (root mean square). Half of the valence offsets were within 0.38 eV, but 19 missed by over 1 eV, and the worst by 3.9 eV. Sorted afterwards, those with a face that is said to be made neutral by a partly filled plane, or with a warning of a field, did no better than predicting no change, and those with a gap of over 6 eV were about 1.2 eV off. The work and the dipole are unchecked. About a fifth of the library was added after this comparison: most of its magnets, ordered alloys and semimetals, every crystal of over 24 atoms, and those with Pr, Nd or a noble gas.", "properties": {"valence offset": {"bar": "missed, with a mean error in a change of 0.92 eV, against a bar of 0.35 and 1.76 for predicting no change", "least_change_taken_as_resolved": "0.95 eV"}, "conduction offset": {"bar": "missed, with a mean error in a change of 0.70 eV, against a bar of 0.35 and 1.42 for predicting no change", "least_change_taken_as_resolved": "0.95 eV"}}}, "known_limit": "Our DFT code often warns that a k-mesh, which is shifted off Γ, lacks the crystal's symmetry. For 107 bulk crystals with that warning, the HSE06 gaps were within 0.1 eV of VASP's. Its effect on the slabs is untested.", "warnings": ["Nothing tests how far the two crystals would react in time, or whether this interface could be grown. Other faces, endings or oxygen contents can give very different values."], "caution": "Some of these results are doubtful; see the notes after them.", "substrate": {"formula": "ZrSiO4", "space_group": "I4_1/amd", "lattice_lengths_A": [6.605, 6.605, 5.99], "face": "(100)", "cells_in_the_ending": 1, "outer_planes_before_relaxing": "O₂, Zr₂Si₂O₄ at 1.2 Å, O₂ at 2.4 Å", "on_the_relaxed_bare_face": "each element's outermost atom lies at a depth of 0.0 Å for O, 1.1 Å for Si and 1.2 Å for Zr", "hse06_gap_eV": 6.49, "r2scan_rvv10_gap_without_spin_orbit_coupling_eV": 5.27, "spin_orbit_coupling_included": true, "bare_ionisation_energy_eV": 9.01, "bare_electron_affinity_eV": 2.52}, "film": {"formula": "PbSe", "space_group": "Fm-3m", "lattice_lengths_A": [6.145, 6.145, 6.145], "face": "(110)", "cells_in_the_ending": 1, "outer_planes_before_relaxing": "PbSe, PbSe at 2.2 Å", "on_the_relaxed_bare_face": "each element's outermost atom lies at a depth of 0.0 Å for Se and 0.1 Å for Pb", "note": "The lattice lengths are the unstrained crystal's, and the bare levels the strained film's.", "hse06_gap_eV": 0.15, "r2scan_rvv10_gap_without_spin_orbit_coupling_eV": 0.57, "spin_orbit_coupling_included": true, "bare_ionisation_energy_eV": 4.63, "bare_electron_affinity_eV": 4.48}, "fit": "3 cells of PbSe(110) on 2 of ZrSiO₄(100), with [001] along [001], in 79.1 Å² and 210 atoms; the film is strained by +1.4% and −2.5% in the plane and −0.4% along its normal", "values": {"valence_offset_eV": 3.82, "conduction_offset_eV": -2.51, "work_of_separation_J_per_m2": 0.9, "shortest_distance_across_A": 2.34, "interface_dipole_eV": -0.56, "alignment": "straddling (type I), with the lower conduction edge in PbSe and the higher valence edge in PbSe"}, "standard_errors": {}, "definitions": {"valence_offset_eV": "The film's valence edge less the substrate's.", "conduction_offset_eV": "The film's conduction edge less the substrate's.", "work_of_separation_J_per_m2": "The energy to part the interface into two relaxed slabs, with the film still strained.", "shortest_distance_across_A": "The shortest distance between an atom of the substrate and one of the film.", "interface_dipole_eV": "How far joining raises the film's levels against the substrate's, from where a common vacuum level puts them."}, "search": ["the learned potential PET-MAD, with D3's dispersion, relaxed 32 placings, and has a work of separation of 0.98 J/m² for this one", "ZrSiO₄ ends, before relaxing and in one cell of its face, in O₂, Zr₂Si₂O₄ at 1.2 Å, O₂ at 2.4 Å", "PbSe ends, before relaxing and in one cell of its face, in PbSe, PbSe at 2.2 Å"], "other_endings": [], "bonding": "shortest distance across 2.34 Å (Pb–O, the film's atom first); contacts within 1.17 times their covalent radii and 0.7 Å of both atoms' shortest: Pb–O 3.8 per nm² at 2.34–2.42 Å, Se–Zr 3.8 per nm² at 2.99–3.08 Å", "structure": {"cell_A": [[5.99, 0.0, 0.0], [0.0, 13.211, 0.0], [0.0, 0.0, 56.0]], "symbols": "O O Zr Zr Si Si O O O O O O O O Zr Zr Si Si O O O O O O O O Zr Zr Si Si O O O O O O O O Zr Zr Si Si O O O O O O O O Zr Zr Si Si O O O O O O O O Zr Zr Si Si O O O O O O O O Zr Zr Si Si O O O O O O O O Zr Zr Si Si O O O O O O O O Zr Zr Si Si O O O O O O O O Zr Zr Si Si O O O O O O O O Zr Zr Si Si O O O O O O O O Zr Zr Si Si O O O O O O Pb Se Pb Se Pb Se Pb Se Pb Se Pb Se Pb Se Pb Se Pb Se Pb Se Pb Se Pb Se Pb Se Pb Se Pb Se Pb Se Pb Se Pb Se Pb Se Pb Se Pb Se Pb Se Pb Se Pb Se Pb Se Pb Se Pb Se Pb Se Pb Se Pb Se Pb Se Pb Se Pb Se", "substrate_atoms": 144, "positions_from_the_learned_potential_A": [[4.75, 3.3, 6.85], [5.73, 13.21, 6.85], [1.43, 13.21, 8.07], [3.07, 3.3, 8.07], [5.96, 3.3, 7.91], [4.52, 13.21, 7.91], [1.11, 2.11, 7.89], [3.39, 1.19, 7.9], [1.11, 4.49, 7.89], [3.39, 5.41, 7.89], [5.5, 13.21, 9.26], [4.98, 3.3, 9.26], [1.9, 13.21, 10.11], [2.59, 3.3, 10.11], [4.51, 3.3, 11.32], [5.97, 13.21, 11.32], [2.99, 13.21, 11.32], [1.51, 3.3, 11.32], [4.06, 5.38, 11.33], [0.44, 4.52, 11.33], [4.06, 1.22, 11.33], [0.44, 2.08, 11.33], [2.57, 3.3, 12.54], [1.92, 0.0, 12.54], [4.92, 3.3, 13.41], [5.57, 0.0, 13.41], [1.5, 0.0, 14.63], [2.99, 3.3, 14.63], [0.0, 3.3, 14.63], [4.49, 0.0, 14.63], [1.07, 2.08, 14.63], [3.42, 1.22, 14.63], [1.07, 4.52, 14.63], [3.42, 5.39, 14.63], [5.57, 0.0, 15.85], [4.92, 3.3, 15.85], [1.92, 0.0, 16.71], [2.57, 3.3, 16.71], [4.49, 3.3, 17.93], [0.0, 0.0, 17.93], [2.99, 0.0, 17.93], [1.5, 3.3, 17.93], [4.07, 5.39, 17.93], [0.42, 4.52, 17.93], [4.07, 1.22, 17.93], [0.42, 2.08, 17.93], [2.57, 3.3, 19.15], [1.92, 0.0, 19.15], [4.92, 3.3, 20.01], [5.57, 0.0, 20.01], [1.5, 13.2, 21.2], [2.98, 3.3, 21.2], [0.0, 3.3, 21.22], [4.5, 0.0, 21.23], [1.07, 2.08, 21.24], [3.43, 1.22, 21.24], [1.06, 4.52, 21.24], [3.43, 5.38, 21.24], [5.57, 0.01, 22.46], [4.91, 3.31, 22.45], [1.93, 13.19, 23.3], [2.56, 3.31, 23.32], [4.47, 3.3, 24.45], [0.02, 0.01, 24.51], [2.99, 13.2, 24.53], [1.53, 3.3, 24.58], [4.06, 5.39, 24.5], [0.42, 4.5, 24.59], [4.06, 1.22, 24.5], [0.42, 2.11, 24.58], [2.65, 3.3, 25.77], [1.88, 6.64, 25.71], [4.75, 9.91, 6.85], [5.73, 6.6, 6.85], [1.43, 6.6, 8.07], [3.07, 9.91, 8.07], [5.96, 9.91, 7.91], [4.52, 6.6, 7.91], [1.11, 8.72, 7.89], [3.39, 7.79, 7.9], [1.11, 11.1, 7.89], [3.39, 12.02, 7.89], [5.5, 6.6, 9.26], [4.98, 9.91, 9.26], [1.9, 6.6, 10.11], [2.59, 9.91, 10.11], [4.51, 9.91, 11.32], [5.97, 6.61, 11.32], [2.99, 6.6, 11.32], [1.51, 9.91, 11.32], [4.06, 11.99, 11.33], [0.44, 11.13, 11.33], [4.06, 7.83, 11.33], [0.44, 8.69, 11.33], [2.57, 9.91, 12.54], [1.92, 6.61, 12.54], [4.92, 9.91, 13.41], [5.57, 6.61, 13.41], [1.5, 6.61, 14.63], [2.99, 9.91, 14.63], [0.0, 9.91, 14.63], [4.49, 6.61, 14.63], [1.07, 8.69, 14.63], [3.42, 7.82, 14.63], [1.07, 11.13, 14.63], [3.42, 11.99, 14.63], [5.57, 6.61, 15.85], [4.92, 9.91, 15.85], [1.92, 6.61, 16.71], [2.57, 9.91, 16.71], [4.49, 9.91, 17.93], [0.0, 6.61, 17.93], [2.99, 6.61, 17.93], [1.5, 9.91, 17.93], [4.07, 11.99, 17.93], [0.42, 11.13, 17.93], [4.07, 7.82, 17.93], [0.42, 8.69, 17.93], [2.57, 9.91, 19.15], [1.92, 6.61, 19.15], [4.92, 9.91, 20.01], [5.57, 6.61, 20.01], [1.5, 6.61, 21.2], [3.0, 9.91, 21.2], [5.99, 9.91, 21.23], [4.5, 6.6, 21.23], [1.07, 8.69, 21.23], [3.43, 7.82, 21.24], [1.07, 11.13, 21.23], [3.43, 12.0, 21.24], [5.57, 6.6, 22.46], [4.92, 9.91, 22.46], [1.93, 6.63, 23.3], [2.57, 9.91, 23.28], [4.49, 9.91, 24.52], [0.02, 6.6, 24.51], [2.99, 6.62, 24.53], [1.5, 9.91, 24.5], [4.11, 12.02, 24.6], [0.42, 11.12, 24.55], [4.11, 7.8, 24.6], [0.42, 8.7, 24.55], [2.63, 9.91, 25.66], [1.88, 13.18, 25.71], [2.27, 5.52, 49.1], [5.26, 5.52, 49.15], [5.26, 7.72, 47.23], [2.27, 7.72, 47.19], [2.27, 5.52, 44.82], [5.27, 5.51, 44.82], [5.26, 7.71, 42.75], [2.27, 7.71, 42.75], [2.27, 5.51, 40.59], [5.26, 5.51, 40.59], [5.26, 7.71, 38.42], [2.27, 7.71, 38.42], [2.27, 5.51, 36.26], [5.26, 5.51, 36.26], [5.26, 7.71, 34.09], [2.27, 7.71, 34.09], [2.27, 5.5, 31.95], [5.27, 5.47, 31.91], [5.24, 7.68, 29.52], [2.25, 7.57, 29.78], [2.26, 5.37, 27.68], [5.25, 5.64, 27.47], [2.27, 9.92, 49.1], [5.26, 9.92, 49.15], [5.26, 12.12, 47.23], [2.27, 12.12, 47.19], [2.27, 9.92, 44.82], [5.27, 9.92, 44.82], [5.26, 12.12, 42.75], [2.27, 12.12, 42.75], [2.27, 9.92, 40.59], [5.26, 9.92, 40.59], [5.26, 12.12, 38.42], [2.27, 12.12, 38.42], [2.27, 9.92, 36.26], [5.26, 9.92, 36.26], [5.26, 12.12, 34.09], [2.27, 12.12, 34.09], [2.26, 9.92, 31.96], [5.26, 9.92, 32.01], [5.24, 12.16, 29.53], [2.25, 12.27, 29.78], [2.26, 9.92, 27.95], [5.24, 9.92, 27.49], [2.27, 1.12, 49.1], [5.26, 1.11, 49.15], [5.26, 3.31, 47.23], [2.27, 3.31, 47.19], [2.27, 1.11, 44.82], [5.27, 1.11, 44.82], [5.26, 3.31, 42.75], [2.27, 3.31, 42.75], [2.27, 1.11, 40.59], [5.26, 1.11, 40.59], [5.26, 3.31, 38.42], [2.27, 3.31, 38.42], [2.27, 1.11, 36.26], [5.26, 1.11, 36.26], [5.26, 3.31, 34.09], [2.27, 3.31, 34.09], [2.27, 1.12, 31.95], [5.27, 1.16, 31.91], [5.29, 3.31, 29.68], [2.29, 3.31, 29.96], [2.26, 1.26, 27.68], [5.25, 0.99, 27.46]], "relaxed_positions_A": [[4.75, 3.3, 6.85], [5.73, 13.21, 6.85], [1.43, 13.21, 8.07], [3.07, 3.3, 8.07], [5.96, 3.3, 7.91], [4.52, 13.21, 7.91], [1.11, 2.11, 7.89], [3.39, 1.19, 7.9], [1.11, 4.49, 7.89], [3.39, 5.41, 7.89], [5.5, 13.21, 9.26], [4.98, 3.3, 9.26], [1.9, 13.21, 10.11], [2.59, 3.3, 10.11], [4.51, 3.3, 11.32], [5.97, 13.21, 11.32], [2.99, 13.21, 11.32], [1.51, 3.3, 11.32], [4.06, 5.38, 11.33], [0.44, 4.52, 11.33], [4.06, 1.22, 11.33], [0.44, 2.08, 11.33], [2.57, 3.3, 12.54], [1.92, 0.0, 12.54], [4.92, 3.3, 13.41], [5.57, 0.0, 13.41], [1.5, 0.0, 14.63], [2.99, 3.3, 14.63], [0.0, 3.3, 14.63], [4.49, 0.0, 14.63], [1.07, 2.08, 14.63], [3.42, 1.22, 14.63], [1.07, 4.52, 14.63], [3.42, 5.39, 14.63], [5.57, 0.0, 15.85], [4.92, 3.3, 15.85], [1.92, 0.0, 16.71], [2.57, 3.3, 16.71], [4.49, 3.3, 17.93], [0.0, 0.0, 17.93], [2.99, 0.0, 17.93], [1.5, 3.3, 17.93], [4.07, 5.39, 17.93], [0.42, 4.52, 17.93], [4.07, 1.22, 17.93], [0.42, 2.08, 17.93], [2.57, 3.3, 19.15], [1.92, 0.0, 19.15], [4.92, 3.3, 20.01], [5.57, 0.0, 20.01], [1.5, 13.2, 21.23], [2.98, 3.3, 21.22], [-0.0, 3.3, 21.23], [4.5, 0.0, 21.24], [1.07, 2.08, 21.23], [3.43, 1.22, 21.23], [1.07, 4.52, 21.23], [3.43, 5.38, 21.23], [5.58, 0.01, 22.46], [4.91, 3.3, 22.45], [1.94, 13.18, 23.29], [2.56, 3.3, 23.3], [4.47, 3.3, 24.47], [0.03, 0.01, 24.55], [2.99, 13.2, 24.53], [1.53, 3.3, 24.58], [4.06, 5.38, 24.47], [0.42, 4.5, 24.57], [4.06, 1.22, 24.47], [0.42, 2.11, 24.56], [2.67, 3.3, 25.74], [1.88, 6.64, 25.71], [4.75, 9.91, 6.85], [5.73, 6.6, 6.85], [1.43, 6.6, 8.07], [3.07, 9.91, 8.07], [5.96, 9.91, 7.91], [4.52, 6.6, 7.91], [1.11, 8.72, 7.89], [3.39, 7.79, 7.9], [1.11, 11.1, 7.89], [3.39, 12.02, 7.89], [5.5, 6.6, 9.26], [4.98, 9.91, 9.26], [1.9, 6.6, 10.11], [2.59, 9.91, 10.11], [4.51, 9.91, 11.32], [5.97, 6.61, 11.32], [2.99, 6.6, 11.32], [1.51, 9.91, 11.32], [4.06, 11.99, 11.33], [0.44, 11.13, 11.33], [4.06, 7.83, 11.33], [0.44, 8.69, 11.33], [2.57, 9.91, 12.54], [1.92, 6.61, 12.54], [4.92, 9.91, 13.41], [5.57, 6.61, 13.41], [1.5, 6.61, 14.63], [2.99, 9.91, 14.63], [0.0, 9.91, 14.63], [4.49, 6.61, 14.63], [1.07, 8.69, 14.63], [3.42, 7.82, 14.63], [1.07, 11.13, 14.63], [3.42, 11.99, 14.63], [5.57, 6.61, 15.85], [4.92, 9.91, 15.85], [1.92, 6.61, 16.71], [2.57, 9.91, 16.71], [4.49, 9.91, 17.93], [0.0, 6.61, 17.93], [2.99, 6.61, 17.93], [1.5, 9.91, 17.93], [4.07, 11.99, 17.93], [0.42, 11.13, 17.93], [4.07, 7.82, 17.93], [0.42, 8.69, 17.93], [2.57, 9.91, 19.15], [1.92, 6.61, 19.15], [4.92, 9.91, 20.01], [5.57, 6.61, 20.01], [1.5, 6.61, 21.23], [3.0, 9.91, 21.23], [5.99, 9.91, 21.24], [4.5, 6.6, 21.24], [1.07, 8.69, 21.22], [3.43, 7.82, 21.24], [1.07, 11.13, 21.22], [3.43, 12.0, 21.24], [5.58, 6.6, 22.46], [4.92, 9.91, 22.46], [1.94, 6.63, 23.29], [2.56, 9.91, 23.28], [4.49, 9.91, 24.56], [0.02, 6.6, 24.55], [2.99, 6.62, 24.53], [1.5, 9.91, 24.52], [4.11, 12.02, 24.6], [0.42, 11.12, 24.54], [4.11, 7.8, 24.6], [0.42, 8.7, 24.54], [2.63, 9.91, 25.67], [1.88, 13.18, 25.71], [2.27, 5.52, 49.1], [5.26, 5.52, 49.15], [5.26, 7.72, 47.23], [2.27, 7.72, 47.19], [2.27, 5.52, 44.82], [5.27, 5.51, 44.83], [5.26, 7.71, 42.75], [2.27, 7.71, 42.75], [2.27, 5.51, 40.59], [5.26, 5.51, 40.59], [5.26, 7.71, 38.42], [2.27, 7.71, 38.42], [2.27, 5.51, 36.26], [5.26, 5.51, 36.26], [5.26, 7.71, 34.1], [2.27, 7.71, 34.1], [2.27, 5.5, 32.0], [5.26, 5.47, 31.87], [5.26, 7.68, 29.54], [2.28, 7.56, 29.78], [2.27, 5.38, 27.73], [5.27, 5.67, 27.39], [2.27, 9.92, 49.1], [5.26, 9.92, 49.15], [5.26, 12.12, 47.23], [2.27, 12.12, 47.19], [2.27, 9.92, 44.82], [5.27, 9.92, 44.83], [5.26, 12.12, 42.75], [2.27, 12.12, 42.75], [2.27, 9.92, 40.59], [5.26, 9.92, 40.59], [5.26, 12.12, 38.42], [2.27, 12.12, 38.42], [2.27, 9.92, 36.26], [5.26, 9.92, 36.26], [5.26, 12.12, 34.1], [2.27, 12.12, 34.1], [2.27, 9.92, 32.01], [5.27, 9.92, 31.95], [5.26, 12.15, 29.54], [2.28, 12.27, 29.78], [2.27, 9.92, 27.98], [5.23, 9.92, 27.45], [2.27, 1.12, 49.1], [5.26, 1.11, 49.15], [5.26, 3.31, 47.23], [2.27, 3.31, 47.19], [2.27, 1.11, 44.82], [5.27, 1.11, 44.83], [5.26, 3.31, 42.75], [2.27, 3.31, 42.75], [2.27, 1.11, 40.59], [5.26, 1.11, 40.59], [5.26, 3.31, 38.42], [2.27, 3.31, 38.42], [2.27, 1.11, 36.26], [5.26, 1.11, 36.26], [5.26, 3.31, 34.1], [2.27, 3.31, 34.1], [2.27, 1.12, 32.0], [5.26, 1.15, 31.87], [5.28, 3.31, 29.76], [2.26, 3.31, 29.95], [2.27, 1.24, 27.73], [5.27, 0.95, 27.39]], "largest_force_eV_per_A": 0.04}, "notes_on_the_results": {"warnings": ["Spin–orbit coupling may close or invert PbSe's gap, so its edges may be out by a few tenths of an eV.", "The comparison with measurements had no search of the whole zone, and took every spin–orbit shift from r²SCAN, so it doesn't test how the edges of PbSe are found here."]}, "run_times": ["structure search with the learned potential PET-MAD and D3 (210 atoms): 615 s on 16 vCPUs (AMD EPYC).", "r²SCAN+rVV10 potentials and edges of a bulk crystal in our DFT code, 2 runs (2 to 12 atoms): 4 to 5 s each on 16 vCPUs (AMD EPYC).", "HSE06 band edges of a bulk crystal in our DFT code, 2 runs (2 to 12 atoms): 6 to 9 s each on 16 vCPUs (AMD EPYC).", "r²SCAN+rVV10 relaxation of a slab in our DFT code, 3 runs (66 to 210 atoms): 85 to 3,750 s each on 16 vCPUs (AMD EPYC, Intel Xeon).", "r²SCAN+rVV10 single point of a slab in our DFT code, 3 runs (66 to 210 atoms): 46 to 553 s each on 16 vCPUs (AMD EPYC, Intel Xeon).", "HSE06 band edges of ZrSiO₄, at listed points and over the zone, in our DFT code (12 atoms): 19 s on 16 vCPUs (AMD EPYC).", "HSE06 band edges of PbSe, at listed points and over the zone, in our DFT code (2 atoms): 9 s on 16 vCPUs (Intel Xeon).", "HSE06 band edges of PbSe over the zone, without and with spin–orbit coupling, each started from r²SCAN, in our DFT code (2 atoms): 41 s on 16 vCPUs (Intel Xeon)."]}